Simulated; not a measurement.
{"formula": "Ta3WMo8", "space_group": "Immm", "property": "Bader charges", "method": {"name": "r²SCAN, with Bader's analysis of the density", "program": "our DFT code", "known_error": "In our tests on over 100 crystals, our DFT code's and VASP's mean charges of an element differed by 0.01 e in the median, and by about 0.3 e at most, in perchlorates, where our DFT code's match a calculation with all the electrons."}, "notes": ["Sites are numbered by element in the order of the structure's list, and are given only where an element's atoms differ by 0.05 e or more.", "A Bader charge is not an oxidation state: in a salt it's usually smaller, and in an alloy it also counts how the atoms share the space.", "Our own script averages the atoms' charges, and gives any maximum of the density on a bond between two like atoms of a non-metal or metalloid to those atoms.", "Electrons between the atoms, as in an electride, count as an atom's unless the density has a maximum there.", "The values leave out spin–orbit coupling."], "values": {"mean_charges_e": {"Ta": 0.62, "W": -0.26, "Mo": -0.2}, "charges_of_unlike_sites_e": {"Mo1": -0.13, "Mo2": -0.27, "Mo3": -0.2}, "mean_basin_volumes_Å3": {"Ta": 15.1, "W": 17.6, "Mo": 16.4}}, "structure": {"cell": {"a": 4.498, "b": 9.01, "c": 9.57}, "sites": [["Ta", "2a", 0, 0, 0], ["Ta", "4h", 0, 0.2501, 0.5], ["W", "2d", 0.5, 0, 0.5], ["Mo", "4i", 0, 0, 0.332], ["Mo", "4j", 0.5, 0, 0.1708], ["Mo", "8l", 0, 0.2519, 0.1696]], "relaxed_in": "r²SCAN", "starting_structure": "a guess, made by putting other elements into another crystal's structure, and relaxing or resizing it with learned potentials"}, "ground_state": {"method": "r²SCAN", "program": "our DFT code", "energy_above_hull_meV_per_atom": 0, "magnetic_order": "none"}, "run_times": {"this_property": ["Our DFT code, r²SCAN single point with Bader charges (12 atoms, 540 k-points): 30 s on 16 vCPUs (AMD EPYC)."]}}